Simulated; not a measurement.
{"reaction": "WBr5 + CH3OH → W(CH3O)Br4 + HBr", "what": "Protolysis in the gas: the CH3O of CH3OH takes the place of Br on W, and that leaves with its H.", "about": "One reaction of two uncharged molecules in the gas. The first is a precursor for atomic layer or chemical vapour deposition, a fragment of one or the product of its earlier exchanges, and the other a co-reactant, etchant, by-product or radical that it may meet. Such reactions run where doses overlap, and are only analogues of those on a surface. The reaction was listed by rule, so the same pair may react faster in another way, and its molecules may never have been made. Each is taken as a monomer, though some, such as BH3 and many of Al's, dimerise. Formulas show which atoms are joined, and no multiple bonds.", "method": {"program": "PySCF 2.15.1, in Gaussian basis sets with density fitting. Elements beyond Kr have scalar-relativistic core potentials, and lighter ones no relativity.", "search": "The learned potential OrbMol-v2 searched each molecule's shapes, conformers and spins. It sought the path from random guesses with the bonds half made, and by drawing the free molecules together, and followed each saddle down on both sides. Isomers of one complex are taken to interconvert freely.", "structures": "The lowest few forms of each molecule and the lowest path's saddles were relaxed in ωB97X-D3(BJ), in def2-TZVP with def2-SVP on C and H. So were that path's intermediates, and the reactants' complex and the deepest one where the potential binds them by over 34 kJ/mol, in one whole spin. That functional also gave the harmonic vibrations (by finite differences), the dipoles, the Mayer bond orders and the Hirshfeld charges, whose free atoms are spherical, spin-restricted Hartree–Fock ones.", "energies": "Single points on those structures in def2-TZVPD, with no counterpoise correction. ωB97M-V is the main method, and each molecule has the spin that is lowest in it. Open shells are unrestricted, and so is a singlet saddle, pair's complex or molecule with a partly filled d shell, where ωB97X-D3(BJ) finds that lower. Those states were tested for stability only in that functional, from which the others start. The d⁰ molecules of Cr, Ru and Os were tested too, unless a doubt says otherwise, but are taken as open shells only where all four functionals prefer that by 8 kJ/mol or more, since exact exchange favours it. Other singlet molecules are restricted and untested. r²SCAN has no exact exchange, and usually puts barriers too low. Spin–orbit coupling is left out, but for the levels of free O, OH and halogen atoms, which are from separate first-order PBE0 runs in our DFT code.", "thermal_terms": "Ideal gases at 1 bar, of rigid rotors with unscaled harmonic vibrations, each in one conformer. The entropy of modes under about 100 cm⁻¹ is damped by Grimme's formula. All the methods share these terms.", "rates": "Transition-state theory from the free reactants over each saddle, with Eckart's tunnelling. That is in series with their meeting, as hard spheres 5 Å across, and with the products' parting, by detailed balance with such a meeting (or for a single product, with its falling apart at kT/h). They're forward rates, in the limit of high pressure, with any complex in a steady state. An error of 10 kJ/mol changes one eightfold at 300 °C. The shared entropies' error can be tenfold too, and isn't in the spread."}, "known_errors": ["Against measurements on small molecules, ωB97M-V missed three of our five marks. Its reaction enthalpies are off by 7 kJ/mol on average (8%) in 27 cases with no transition metal, which passed, and by 20 (24%) in 14 with one, which missed. Its 16 rates of abstraction are off threefold on average, which passed. Its 12 other rates are off twentyfold, and their changes between like cases by 106%, which missed. The worst are its only two of transition metals: Ti(NMe2)4 with NH3 is ten million times too slow, for no known reason, and Fe(CO)4 with H2, which changes spin, 20,000 times too fast. Its 20 activation energies are off by 7 kJ/mol (42%), which missed. In that order CCSD(T), which lacks that Ti case, is off by 6%, 16%, elevenfold, eightfold and 21%. Four more cases have no calculated rate. Nearly all the rates are of silanes and germanes, and none is of Mo, W, Ru, Rh or Ir, nor of an exchange between centres, a silylation, an addition to an oxo or a transfer of O.", "In 47 random cases with a rate, most of them small, a separate search from other random starts gave one over ten times higher in 1 (2%), by 300,000 times, and over ten times lower in 2.", "DFT refines only the potential's lowest saddle for a stage, unless that fails. "], "molecules": {"WBr5": {"spin": "doublet", "reacting_bonds": ["W–Br 2.39 Å, order 1.20"], "charges_e": ["W +0.39"], "dipole_D": 1.19, "symmetry_number": 2}, "CH3OH": {"spin": "singlet", "reacting_bonds": ["H–O 0.96 Å, order 0.98"], "dipole_D": 1.78, "symmetry_number": 1}, "W(CH3O)Br4": {"spin": "doublet", "reacting_bonds": ["W–O 1.78 Å, order 1.31"], "charges_e": ["W +0.49"], "dipole_D": 4.28, "symmetry_number": 1}, "HBr": {"spin": "singlet", "reacting_bonds": ["H–Br 1.42 Å, order 0.99"], "dipole_D": 0.95, "symmetry_number": 1}}, "reaction_enthalpy_at_298_K_kJ_mol": {"ωB97M-V": -51.4, "PW6B95-D3(BJ)": -36.0, "PBE0-D3(BJ)": -35.7, "r²SCAN-D4": -42.8, "range": "15.7 kJ/mol, 38% of their mean size", "signs": "agree"}, "of_which_zero_point_kJ_mol": -10.3, "reaction_entropy_at_298_K_J_mol_K": -8.9, "ωB97M-V_reaction_free_energy_at_1_bar_kJ_mol": {"100 °C": -47.8, "200 °C": -46.7, "300 °C": -45.6, "400 °C": -44.6}, "paths": [{"whole_spin": "doublet", "tries": 192, "path": "The lowest found. A lower one may exist.", "stages": [{"saddle_between": "the reactants' complex and the products' complex, by descents in DFT", "imaginary_mode_cm-1": "870i", "enthalpy_over_the_free_reactants_at_298_K_kJ_mol": {"ωB97M-V": -7.3, "PW6B95-D3(BJ)": -1.2, "PBE0-D3(BJ)": -6.5, "r²SCAN-D4": -15.6, "range": "14.4 kJ/mol, of values near zero", "signs": "too near zero to tell"}, "of_which_zero_point_kJ_mol": -10.1, "entropy_at_298_K_J_mol_K": -169.3, "parting": ["W–Br 2.75 Å, order 0.51", "H–O 1.39 Å, order 0.23"], "forming": ["W–O 1.95 Å, order 0.87", "H–Br 1.57 Å, order 0.69"], "charge_on_the_first_reactants_atoms_e": -0.1, "spin_on_them": 1.0, "structure_Å": "W 0.00 0.00 0.00; Br -1.64 -0.56 -2.14; Br 1.83 -1.22 -1.13; Br 0.57 2.01 -1.17; Br -1.90 1.10 1.09; Br 1.27 0.06 2.02; C -0.35 -2.97 0.73; H 0.12 -2.80 1.71; H -1.20 -3.67 0.84; H 0.39 -3.35 0.02; O -0.87 -1.73 0.25; H -1.53 -1.59 -0.96"}], "lowest_complexes_found": [{"what": "the reactants' complex", "enthalpy_over_the_free_reactants_at_298_K_kJ_mol": {"ωB97M-V": -76.7, "PW6B95-D3(BJ)": -71.0, "PBE0-D3(BJ)": -68.3, "r²SCAN-D4": -70.2, "range": "8.4 kJ/mol, 12% of their mean size", "signs": "agree"}, "entropy_at_298_K_J_mol_K": -161.3, "parting": ["W–Br 2.47 Å, order 1.02", "H–O 0.97 Å, order 0.92"], "forming": ["W–O 2.26 Å, order 0.36", "H–Br 2.59 Å, order 0.02"], "charge_on_the_first_reactants_atoms_e": -0.21, "spin_on_them": 1.0}]}], "rates": {"°C": [100, 200, 300, 400], "log10_rate_constant_cm3_per_molecule_and_s": {"ωB97M-V": [-14.3, -14.3, -14.3, -14.3], "PW6B95-D3(BJ)": [-15.2, -15.1, -14.9, -14.8], "PBE0-D3(BJ)": [-14.4, -14.4, -14.4, -14.4], "r²SCAN-D4": [-13.1, -13.4, -13.6, -13.7], "range": [2.1, 1.7, 1.3, 1.1]}, "ωB97M-V_log10_chance_per_collision": [-4.9, -5.0, -5.0, -5.1], "ωB97M-V_limited_at_300_°C_by": "a saddle", "ωB97M-V_tunnelling_factor_at_the_highest_saddle": [1.0, 1.0, 1.0, 1.0]}, "doubts": ["An open 5d shell has strong spin–orbit coupling, which is left out, and can move these energies by tens of kJ/mol."], "run_times": ["search over shapes, conformers and spins, with the learned potential OrbMol-v2, 4 runs (2 to 10 atoms): 12 to 45 s each on 4 vCPUs (AMD EPYC).", "ωB97X-D3(BJ) relaxations and vibrations, and single points in four functionals, in PySCF (6 atoms): 6,955 s on 16 vCPUs (AMD EPYC).", "ωB97X-D3(BJ) relaxations and vibrations, and single points in four functionals, in PySCF, 2 runs (2 to 6 atoms): 10 to 31 s each on 4 vCPUs (AMD EPYC).", "ωB97X-D3(BJ) relaxations and vibrations, and single points in four functionals, in PySCF (10 atoms): 6,263 s on 8 vCPUs (AMD EPYC).", "search for a reaction's path, with the learned potential OrbMol-v2, 2 runs (12 atoms): 241 to 389 s each on 16 vCPUs (AMD EPYC).", "ωB97X-D3(BJ) saddle search and vibrations, and single points in four functionals, in PySCF (12 atoms): 9,203 s on 16 vCPUs (Intel Xeon).", "ωB97X-D3(BJ) relaxation of a complex, its vibrations, and single points in four functionals, in PySCF (12 atoms): 4,651 s on 16 vCPUs (AMD EPYC)."]}